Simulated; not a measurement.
{"series": "Wet etching by HF with H₃O⁺, with 3 further water molecules: Si(NH₂)₂ in a ring of NH and SiH₂", "what_changes": "the ring's size", "about": "These values are gathered from the members' own records, and the series may have further members that aren't given here. A pair of members is compared in the methods that have both. The methods disagree on it if two put it in opposite orders, each by more than any stated margin, and it's otherwise too close to tell if one is within that margin. Signs are counted likewise. A percentage is null where the mean size is within the margin. Agreement between methods doesn't show that they're right.", "quantities": [{"quantity": "the free-energy barrier at 25 °C, in kJ/mol, as the largest rise from the separate reactants, their complex or an intermediate", "methods_and_checks": ["Each cluster is a free molecule, whose name gives the bond that breaks after a dash, or as atoms 1 and 2 of its SMILES, and one step's rate isn't a film's etch rate. The functionals' values are def2-TZVPD single points by PySCF 2.15.1, in SMD water unless another continuum is named, on B3LYP-D4's structures, which a learned potential proposed, and with B3LYP-D4's vibrations. Any CCSD(T) is Psi4 1.11's DLPNO, with MP2's correction to the basis limit and ωB97M-V's solvation. The separate reactants are the cluster alone, and the etchant with its waters, each at 1 mol/L but for water, which is pure. Every method's barrier is along the path whose top is the lowest found by ωB97M-V, though it may start from a minimum beside that path, and every method's highest free energy is on that same path, which needn't be the lowest by the other methods. These calculations missed their check against measurements. ωB97M-V's barriers are 13 kJ/mol (17%) off on average for molecules in water, and order 49 of 53 clearly different pairs rightly, but its differences are about as far off as the measured ones are large. Against films' etch rates it's 27 kJ/mol (30%) off for Si, Ge and their compounds, and 44 (54%) too low for metals' oxides. It orders only 24 of 35 clear pairs of films rightly, and wrongly makes nitride faster than silica in dilute HF, and Ge slower than Si in H₂O₂.", "The etchant's parts start together, and the cost of bringing them together from a dilute bath is left out."]}, {"quantity": "the path's highest free energy above the separate reactants at 25 °C, in kJ/mol", "methods_and_checks": ["Each cluster is a free molecule, whose name gives the bond that breaks after a dash, or as atoms 1 and 2 of its SMILES, and one step's rate isn't a film's etch rate. The functionals' values are def2-TZVPD single points by PySCF 2.15.1, in SMD water unless another continuum is named, on B3LYP-D4's structures, which a learned potential proposed, and with B3LYP-D4's vibrations. Any CCSD(T) is Psi4 1.11's DLPNO, with MP2's correction to the basis limit and ωB97M-V's solvation. The separate reactants are the cluster alone, and the etchant with its waters, each at 1 mol/L but for water, which is pure. Every method's barrier is along the path whose top is the lowest found by ωB97M-V, though it may start from a minimum beside that path, and every method's highest free energy is on that same path, which needn't be the lowest by the other methods. These calculations missed their check against measurements. ωB97M-V's barriers are 13 kJ/mol (17%) off on average for molecules in water, and order 49 of 53 clearly different pairs rightly, but its differences are about as far off as the measured ones are large. Against films' etch rates it's 27 kJ/mol (30%) off for Si, Ge and their compounds, and 44 (54%) too low for metals' oxides. It orders only 24 of 35 clear pairs of films rightly, and wrongly makes nitride faster than silica in dilute HF, and Ge slower than Si in H₂O₂.", "The etchant's parts start together, and the cost of bringing them together from a dilute bath is left out."], "members": [{"member": "Si(NH₂)₂–NH in the ring Si(NH₂)₂NH(SiH₂NH)", "ωB97M-V": -14.8, "PBE0-D3(BJ)": -14.6, "r²SCAN-D4": -16.8, "LC-ωPBE-D3(BJ)": -13.3, "ωB97M-V in C-PCM": -20.1}, {"member": "Si(NH₂)₂–NH in the ring Si(NH₂)₂NH(SiH₂NH)₂", "ωB97M-V": -18.2, "PBE0-D3(BJ)": -15.7, "r²SCAN-D4": -17.5, "LC-ωPBE-D3(BJ)": -19.8, "ωB97M-V in C-PCM": -17.3}, {"member": "Si(NH₂)₂–NH in the ring Si(NH₂)₂NH(SiH₂NH)₃", "ωB97M-V": -17.1, "PBE0-D3(BJ)": -16.4, "r²SCAN-D4": -14.6, "LC-ωPBE-D3(BJ)": -20.3, "ωB97M-V in C-PCM": -20.8}], "agreement": {"margin": 4.0, "all methods": {"on_each_member's_sign": {"agree": 3, "disagree": 0}, "on_each_pair's_order": {"agree": 0, "disagree": 0, "too_close_to_tell": 3}}, "PBE0-D3(BJ) against ωB97M-V": {"on_each_member's_sign": {"agree": 3, "disagree": 0}, "on_each_pair's_order": {"agree": 0, "disagree": 0, "too_close_to_tell": 3}, "mean_difference": 1.13, "mean_absolute_difference_as_percent_of_the_mean_size": 6.8, "mean_absolute_difference_in_changes_between_members_as_percent_of_their_mean_size": null}, "r²SCAN-D4 against ωB97M-V": {"on_each_member's_sign": {"agree": 3, "disagree": 0}, "on_each_pair's_order": {"agree": 0, "disagree": 0, "too_close_to_tell": 3}, "mean_difference": 0.4, "mean_absolute_difference_as_percent_of_the_mean_size": 10.4, "mean_absolute_difference_in_changes_between_members_as_percent_of_their_mean_size": null}, "LC-ωPBE-D3(BJ) against ωB97M-V": {"on_each_member's_sign": {"agree": 3, "disagree": 0}, "on_each_pair's_order": {"agree": 0, "disagree": 0, "too_close_to_tell": 3}, "mean_difference": -1.1, "mean_absolute_difference_as_percent_of_the_mean_size": 12.6, "mean_absolute_difference_in_changes_between_members_as_percent_of_their_mean_size": null}, "ωB97M-V in C-PCM against ωB97M-V": {"on_each_member's_sign": {"agree": 3, "disagree": 0}, "on_each_pair's_order": {"agree": 0, "disagree": 0, "too_close_to_tell": 3}, "mean_difference": -2.7, "mean_absolute_difference_as_percent_of_the_mean_size": 19.8, "mean_absolute_difference_in_changes_between_members_as_percent_of_their_mean_size": null}}}]}